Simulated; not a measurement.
{"property": "segregation of a dopant, solute or vacancy to a planar fault", "host": "Pt", "host_structure": "fcc", "fault": "top of the slip by 1/6[1 1 -2] on (1 1 1)", "guest": "Se on a site of Pt", "series": ["Guests on sites of Pt at the top of the slip by 1/6[1 1 -2] on (1 1 1) in fcc Pt"], "definition": "A segregation energy is that of the cell with the guest at a site, less that with it at the reference, 10.3 Å from the fault's middle. A negative one means that the fault binds the guest. The crystal has slipped by 0.88 of the vector, where its energy is highest, so a negative one lowers the barrier to slip.", "method": "r²SCAN, with plane waves and PAW, in a fixed periodic cell of 120 sites, in which the faults lie 23 Å apart and the guest 9.7 Å from its images. The learned potential PET-MAD, which knows no charge, relaxed 15 starts, with the guest or its neighbours pushed off each site. r²SCAN relaxed every atom, from each ideal site and from a form off it, keeping each start's symmetry, with each atomic plane's centre held sideways. The plane waves faded out smoothly about a cutoff of 570 eV, with Gaussian smearing of 0.2 eV, and energies are taken to zero width. It was relaxed on 4×4×1 k-points, and its energy is on 7×7×2. The DFT code's search for lower electronic states ran on each final structure, on the coarser mesh, and included magnetic ones. PBEsol and RPBE repeated the main sites as single points on r²SCAN's structures, at 330 and 330 eV. The structures were scaled by 0.994 for PBEsol and 1.013 for RPBE, which brings the pure host to that functional's own volume. There is no spin–orbit coupling, and no vibration or temperature. Neighbours are listed out to 3.40 Å, or to 1.22 times the nearest one's distance if that is more.", "known_errors": "These segregation energies haven't been checked against measurements. Wider or longer cells, or denser k-meshes, moved the energies of ten substitutional solutes in nonmagnetic elemental metals by 0.005 eV (5%) on average, and at most by 0.02. Larger cells weren't tried in compounds. A search with three times the starts and no symmetry changed one of 13 cases drawn at random, none of them an interstitial, by over 0.01 eV. That was Ni in TiN, by 0.06, which can leave its site in several directions. A metal's expansion is an estimate, corrected by the finer mesh's stress and a guessed stiffness, and can differ by 0.05 Å from its relaxed structure's.", "doubts": ["Some of these results are doubtful; see the notes after them."], "segregation_energy_on_the_site_nearest_the_fault's_middle_eV": {"r2SCAN": -0.281, "PBEsol": -0.222, "RPBE": -0.229}, "agreement": "The methods agree on the sign. They span 0.059, or 24% of their mean size.", "sites": [{"height_ang": -1.17, "segregation_energy_eV": {"r2SCAN": -0.281, "PBEsol": -0.222, "RPBE": -0.229}, "r2SCAN": {"without_the_guest": {"neighbours_ang": "8 Pt at 2.787, 3 Pt at 2.806, 1 Pt at 2.950", "bader_charge_e": -0.01}, "neighbours_ang": "2 Pt at 2.490, 1 Pt at 2.510, 1 Pt at 2.658, 1 Pt at 2.777, 1 Pt at 2.791, 1 Pt at 2.910, 2 Pt at 3.042, 1 Pt at 3.100, 2 Pt at 3.249", "move_off_the_site_ang": 0.45, "bader_charge_e": 0.25, "segregation_on_the_coarser_mesh_eV": -0.278}}, {"height_ang": -3.47, "segregation_energy_eV": {"r2SCAN": -0.103, "PBEsol": -0.092, "RPBE": -0.086}, "r2SCAN": {"without_the_guest": {"neighbours_ang": "3 Pt at 2.782, 6 Pt at 2.787, 3 Pt at 2.806", "bader_charge_e": 0.01}, "neighbours_ang": "1 Pt at 2.489, 2 Pt at 2.538, 1 Pt at 2.615, 1 Pt at 2.720, 1 Pt at 2.754, 1 Pt at 2.920, 1 Pt at 2.980, 1 Pt at 3.041, 1 Pt at 3.103, 1 Pt at 3.127, 1 Pt at 3.184", "move_off_the_site_ang": 0.42, "bader_charge_e": 0.27, "segregation_on_the_coarser_mesh_eV": -0.096}}, {"height_ang": -5.74, "segregation_energy_eV": {"r2SCAN": -0.039}, "r2SCAN": {"without_the_guest": {"neighbours_ang": "6 Pt at 2.784, 6 Pt at 2.787", "bader_charge_e": 0.0}, "neighbours_ang": "1 Pt at 2.451, 1 Pt at 2.492, 1 Pt at 2.548, 1 Pt at 2.669, 2 Pt at 2.753, 1 Pt at 2.902, 1 Pt at 2.929, 1 Pt at 2.991, 1 Pt at 3.106, 1 Pt at 3.167, 1 Pt at 3.214", "move_off_the_site_ang": 0.47, "bader_charge_e": 0.28, "segregation_on_the_coarser_mesh_eV": -0.046}}, {"height_ang": -8.01, "segregation_energy_eV": {"r2SCAN": 0.004}, "r2SCAN": {"without_the_guest": {"neighbours_ang": "12 Pt at 2.786", "bader_charge_e": 0.0}, "neighbours_ang": "2 Pt at 2.492, 1 Pt at 2.602, 1 Pt at 2.607, 1 Pt at 2.665, 1 Pt at 2.828, 1 Pt at 2.837, 1 Pt at 3.003, 2 Pt at 3.048, 2 Pt at 3.158", "move_off_the_site_ang": 0.45, "bader_charge_e": 0.27, "segregation_on_the_coarser_mesh_eV": -0.015}}, {"height_ang": -10.29, "role": "the reference", "stands_at_eV": 0.0, "r2SCAN": {"without_the_guest": {"neighbours_ang": "12 Pt at 2.787", "bader_charge_e": 0.0}, "neighbours_ang": "1 Pt at 2.488, 1 Pt at 2.498, 1 Pt at 2.607, 1 Pt at 2.622, 1 Pt at 2.654, 1 Pt at 2.825, 1 Pt at 2.847, 1 Pt at 3.015, 1 Pt at 3.031, 1 Pt at 3.036, 1 Pt at 3.155, 1 Pt at 3.164", "move_off_the_site_ang": 0.44, "bader_charge_e": 0.27}}], "change_in_the_fault's_energy_for_each_percent_of_those_sites_mJ_per_m2": {"about": "It's an estimate for dilute guests spread at random, with no segregation. One part sums the energies on the 6 atomic planes of Pt nearest the fault, and is uncertain by about 0.7, from the reference alone. The other is from the fault's own stress, as each per cent changes the lattice by +0.081%, taken as alike along all axes.", "r2SCAN": -16.6, "its_parts": {"from_the_sites": -20.2, "from_the_lattice": 3.5}}, "relaxation_volume_at_the_reference_from_the_cell's_pressure_r2SCAN_ang3": 3.7, "clean_fault_r2SCAN": {"energy_mJ_per_m2": 338, "expansion_along_the_normal_ang": 0.09, "volume_for_each_site_ang3": 15.37}, "perfect_crystal_r2SCAN": {"space_group": "Fm-3m (225)", "unstrained_cell_to_which_the_indices_refer": {"a_ang": 3.942, "b_ang": 3.942, "c_ang": 3.942, "alpha": 90.0, "beta": 90.0, "gamma": 90.0}, "bulk_modulus_at_fixed_shape_and_sites_GPa": 271}, "structures_r2SCAN": {"about": "The atoms are those nearest the guest, in Å from it, with z along the fault's normal.", "cell_ang": [[8.361, -4.827, 0.0], [0.0, 9.655, 0.0], [-0.167, 1.513, 22.847]], "at_a_height_of_-1.17_ang": ["Se 0.000 0.000 0.000", "Pt -1.458 2.015 -0.095", "Pt 1.474 2.007 -0.101", "Pt -0.167 1.039 2.278", "Pt 0.005 1.154 -2.395", "Pt -2.727 -0.519 -0.098", "Pt 2.740 -0.524 -0.090", "Pt 1.274 -1.365 2.233", "Pt -1.388 -1.262 -2.393", "Pt 1.399 -1.261 -2.388", "Pt -1.600 -1.380 2.269", "Pt 1.376 -2.940 -0.093", "Pt -1.384 -2.939 -0.098", "Pt 2.616 1.068 2.248", "Pt -2.939 1.049 2.239", "Pt -2.785 1.157 -2.395", "Pt 2.795 1.156 -2.397", "Pt 1.213 3.508 2.250", "Pt -0.160 -3.718 2.234", "Pt 0.007 4.354 -0.101", "Pt 0.004 -3.648 -2.392", "Pt -1.544 3.502 2.258", "Pt -1.394 3.594 -2.405", "Pt 1.400 3.590 -2.407", "Pt -0.159 -0.554 4.554", "Pt 4.053 -1.343 2.247", "Pt -1.391 0.357 -4.664", "Pt 1.400 0.355 -4.664", "Pt 4.179 -1.246 -2.403", "Pt 4.154 -2.902 -0.099"], "at_the_reference": ["Se 0.000 0.000 0.000", "Pt 1.222 -0.932 -1.957", "Pt -0.208 1.544 -1.952", "Pt 2.576 -0.112 0.383", "Pt 1.178 2.310 0.386", "Pt -1.619 -0.923 -1.891", "Pt 1.161 -2.547 0.387", "Pt -1.634 2.299 0.390", "Pt 1.187 0.697 2.682", "Pt -1.617 -2.534 0.389", "Pt -3.008 -0.114 0.390", "Pt -0.207 -1.706 2.645", "Pt -1.590 0.691 2.646", "Pt 2.597 1.514 -1.917", "Pt -0.219 -3.327 -1.897", "Pt -3.000 1.492 -1.894", "Pt 2.568 -1.717 2.652", "Pt -0.214 3.101 2.654", "Pt -2.978 -1.707 2.649", "Pt 1.195 0.705 -4.213", "Pt 3.982 -0.922 -1.913", "Pt 1.184 3.930 -1.913", "Pt -0.214 -1.716 -4.195", "Pt -1.604 0.693 -4.193", "Pt 3.970 2.308 0.385", "Pt 2.576 -3.338 -1.905", "Pt -1.615 3.920 -1.903", "Pt 3.952 -2.533 0.379", "Pt -0.230 4.708 0.379", "Pt 3.972 0.701 2.661"]}, "notes_on_the_results": {"doubts": ["The guest lies 0.44 Å off its site at the reference, and not every direction was tried at each site. "]}, "run_times": ["r²SCAN relaxation of the perfect crystal, in the DFT code (1 atoms): 16 s on 8 vCPUs (AMD EPYC).", "r²SCAN single points of the perfect crystal, in the DFT code (10 atoms): 279 s on 8 vCPUs (AMD EPYC).", "r²SCAN relaxations and single points along a slip, in the DFT code, 2 runs (10 atoms): 552 to 7,448 s each on 16 vCPUs (Intel Xeon, Intel Xeon 6975P-C).", "a search of a guest's sites and forms on the learned potential PET-MAD (120 atoms): 84 s on 16 vCPUs (AMD EPYC).", "r²SCAN runs of the wide cell without a guest, in the DFT code, 2 runs (120 atoms): 268 to 2,115 s each on 16 vCPUs (AMD EPYC, Intel Xeon 6975P-C).", "r²SCAN relaxation and single point of a guest at one site, in the DFT code, 10 runs (120 atoms): 101 to 210 s each on one H100.", "PBEsol search for the perfect crystal's volume, in the DFT code (1 atoms): 5 s on 8 vCPUs (AMD EPYC).", "PBEsol single points on r²SCAN's structures, in the DFT code, 3 runs (120 atoms): 699 to 1,303 s each on 16 vCPUs (AMD EPYC, AMD EPYC 9755, Intel Xeon).", "RPBE search for the perfect crystal's volume, in the DFT code (1 atoms): 5 s on 8 vCPUs (AMD EPYC).", "RPBE single points on r²SCAN's structures, in the DFT code, 3 runs (120 atoms): 679 to 2,135 s each on 16 vCPUs (AMD EPYC, Intel Xeon)."]}